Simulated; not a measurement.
{"formula": "Rb2GeTe3O12", "space_group": "R-3m", "property": "effective masses", "method": {"name": "r²SCAN without spin–orbit coupling or phonons, as the bare bands' conductivity masses, averaged over each edge's carriers at 300 K", "program": "The DFT code and BoltzTraP2 26.3.1"}, "notes": ["A carrier's mass is the harmonic mean over directions.", "The distance to the next band is the least at one k-point, among the states within 0.1 eV of the edge.", "Coordinates of k are in the reciprocal axes of the conventional cell.", "The remaining notes are on the crystal's structure and ground state.", "The gap in r²SCAN is typically 20 to 30% too narrow, by our tests."], "caution": "Some of these results are doubtful; see the notes after them.", "values": {"electron_mass_mₑ": 0.3, "electron_masses_by_direction_mₑ": {"in the ab plane": 0.31, "along c": 0.28}, "electron_density_of_states_mass_mₑ": 0.29, "effective_density_of_conduction_states_at_300_K_per_cm3": 3.9e+18, "conduction_bottom_at": "Γ", "distance_to_the_next_conduction_band_eV": 4.12, "hole_mass_mₑ": 3.2, "hole_masses_by_direction_mₑ": {"in the ab plane": 4.1, "along c": 2.2}, "hole_density_of_states_mass_mₑ": 7.8, "effective_density_of_valence_states_at_300_K_per_cm3": 5.5e+20, "valence_top_at": "near k = (0.29, 0, 1.4)", "distance_to_the_next_valence_band_eV": 0.07}, "structure": {"cell": {"a": 7.159, "c": 16.911}, "sites": [["Rb", "6c", 0, 0, 0.369], ["Ge", "3a", 0, 0, 0], ["Te", "9d", 0.5, 0, 0.5], ["O", "18h", 0.1283, 0.8717, 0.9405], ["O", "18h", 0.1313, 0.8687, 0.1947]], "relaxed_in": "r²SCAN", "starting_structure": "a guess, made by putting other elements into another crystal's structure, and relaxing or resizing it with learned potentials"}, "ground_state": {"method": "r²SCAN", "program": "dft", "energy_above_hull_meV_per_atom": 0, "magnetic_order": "none"}, "notes_on_the_results": {"notes": ["The gap of these bands, 1.54 eV, is well under HSE06's with spin–orbit coupling, 2.59, so a light band's mass is probably too light."], "on_the_method": {"known_error": "We have no test on bands as narrow as its holes', whose masses depend strongly on the functional, and whose real carriers often hop as small polarons."}}, "run_times": {"this_property": ["r²SCAN single point with band energies, 2 runs (18 atoms, 50 k-points): 12 s (bands at 1 k-point) and 15 s (bands at 32 k-points) on 4 vCPUs (Intel Xeon).", "r²SCAN single point with band energies, 5 runs (18 atoms, 50 k-points): from 5 s (bands at 55 k-points) to 31 s (bands at 191 k-points) on 16 vCPUs, summing to 87 s.", "BoltzTraP2, band interpolation and Boltzmann transport (18 atoms, 4 bands, 427 irreducible k-points): 12 s on 4 vCPUs (Intel Xeon).", "Together these used 26 vCPU-minutes."]}}